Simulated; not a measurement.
{"formula": "Fr3Sn2Br7", "space_group": "I4/mmm", "property": "effective masses", "method": {"name": "r²SCAN+rVV10 without spin–orbit coupling or phonons, as the bare bands' conductivity masses, averaged over each edge's carriers at 300 K", "program": "The DFT code and BoltzTraP2 26.3.1", "known_error": "In our tests against HSE06 with spin–orbit coupling, r²SCAN's mean masses were 8% off for the electrons of 12 semiconductors and 13% off for the holes of nine, which were mostly too light."}, "notes": ["A carrier's mass is the harmonic mean over directions.", "The distance to the next band is the least at one k-point, among the states within 0.1 eV of the edge.", "Spin–orbit coupling on its heavy atoms can change the masses markedly.", "Values are capped at 50 mₑ. A heavier mass is only rough, and the interpolation's noise can make it far too light.", "Coordinates of k are in the reciprocal axes of the conventional cell.", "The remaining notes are on the crystal's structure and ground state.", "Nearly all the compounds of Fr from which the hull is built are copies of like elements' compounds, so a missing competing phase is likelier than usual.", "With spin–orbit coupling a gap in r²SCAN+rVV10 is usually too narrow, so it needn't be nearer the real one than the gap without."], "caution": "The crystal's structure or ground state is in some doubt; see the notes after the results.", "structure": {"cell": {"a": 5.773, "c": 29.65}, "sites": [["Fr", "2a", 0, 0, 0], ["Fr", "4e", 0, 0, 0.1803], ["Sn", "4e", 0, 0, 0.4007], ["Br", "2b", 0, 0, 0.5], ["Br", "4e", 0, 0, 0.3027], ["Br", "8g", 0, 0.5, 0.0953]], "relaxed_in": "r²SCAN+rVV10", "starting_structure": "a guess, made by putting other elements into another crystal's structure, with its cell estimated from like compounds, by learned potentials and a fit to DFT's volumes"}, "values": {"electron_mass_mₑ": 0.26, "electron_masses_by_direction_mₑ": {"in the ab plane": 0.17, "along c": 9.1}, "electron_density_of_states_mass_mₑ": 0.79, "effective_density_of_conduction_states_at_300_K_per_cm3": 1.8e+19, "conduction_bottom_at": "zone-boundary point k = (0.5, 0.5, 0)", "distance_to_the_next_conduction_band_eV": 0.0, "hole_mass_mₑ": 0.15, "hole_masses_by_direction_mₑ": {"in the ab plane": 0.1, "along c": "over 50"}, "hole_density_of_states_mass_mₑ": 0.43, "effective_density_of_valence_states_at_300_K_per_cm3": 7e+18, "valence_top_at": "zone-boundary point k = (0.5, 0.5, 0)", "distance_to_the_next_valence_band_eV": 0.42}, "ground_state": {"method": "r²SCAN+rVV10", "program": "dft", "energy_above_hull_meV_per_atom": 5, "magnetic_order": "none"}, "notes_on_the_results": {"notes": ["Holes, whose edge lies at the zone-boundary point k = (0.5, 0.5, 0): 0.10 mₑ in the ab plane and over 22000 along c, with a harmonic mean of 0.15. Their density-of-states mass, with all bands and valleys, is 0.43 mₑ. At the edge's own wavevector, the next band lies 0.44 eV lower. Among the states within 0.1 eV of the edge, that vertical distance falls to about 0.42 eV.", "The remaining notes are on the crystal's structure and ground state.", "At its size, the gap in r²SCAN+rVV10 is typically 20 to 40% too narrow, by our tests, and can be under half the real one."]}, "run_times": {"this_property": ["r²SCAN+rVV10 single point with band energies, 2 runs (12 atoms, 25 k-points): 35 s (bands at 18 k-points) and 36 s (bands at 2 k-points) on 4 vCPUs (Intel Xeon).", "r²SCAN+rVV10 single point with band energies, 5 runs (12 atoms, 25 k-points): from 17 s (bands at 44 k-points) to 72 s (bands at 320 k-points) on 16 vCPUs (Intel Xeon), summing to 4.1 min.", "BoltzTraP2, band interpolation and Boltzmann transport (12 atoms, 6 bands, 377 irreducible k-points): 5 s on 4 vCPUs (Intel Xeon).", "Together these used 70 vCPU-minutes."]}}